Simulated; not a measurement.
{"property": "energy of a planar fault in a random alloy", "host": "W", "host_structure": "bcc", "alloy": "W(1−x)Re(x) at x = 0.167", "fault": "midpoint of the slip by 1/2[1 -1 1] on (1 1 0)", "series": ["The midpoint of the slip by 1/2[1 -1 1] on (1 1 0) in bcc W(1−x)Re(x)"], "definition": "The energy is the excess over the same cell before it slips, for each unit of area. The midpoint lies at or near the top of the slip's barrier. It's the mean over six planes, each slipped in turn, with no atoms changing places, and so with no segregation. The alloy is taken as random, in the host's structure, and needn't be stable so.", "method": "r²SCAN, with plane waves and PAW, in a leaning periodic cell of 72 atoms with no vacuum, and one fault in its 13 Å. The cell is a special quasirandom one of our own making, with as many guests in each plane, annealed so that their pairs, and the changes in those on slipping, are near a random alloy's. Its volume and atoms were relaxed. After each slip the atoms and the cell's height relaxed again, with each atomic plane's centre held sideways. The plane waves faded out smoothly about a cutoff of 420 eV, with Gaussian smearing of 0.2 eV, and energies are taken to zero width. It was relaxed on 3×3×2 k-points, and its energy is on 6×5×4. The DFT code's search for lower electronic states ran on each final structure, on the coarser mesh, and included magnetic ones. PBEsol and RPBE repeated every slip as single points on r²SCAN's structures, at 330 and 330 eV. The structures were scaled by 0.995 for PBEsol and 1.009 for RPBE, which brings the pure host to that functional's own volume. There is no spin–orbit coupling, and no vibration or temperature. r²SCAN took 3 such cells, from different seeds, and the energy is their mean. The other methods took the first alone, and add r²SCAN's change from that to the mean. The details below are the first's.", "known_errors": "The energy of slip hasn't been checked against measurements. Denser k-meshes moved three metallic alloys' energies by about 2 mJ/m² or less, which is up to a third of a small one. Six pure metals in this short cell were within 3 mJ/m² of their own records, which is 16% for Ag. Dilute cells from different seeds can be alike, and then understate the error. ", "fault_energy_mJ_per_m2": {"r2SCAN": 1624, "PBEsol": 1507, "RPBE": 1401}, "agreement": "The methods agree on the sign. They span 223, or 15% of their mean size.", "by_cell_r2SCAN_mJ_per_m2": [1622, 1625, 1623], "by_slip_mJ_per_m2": {"r2SCAN": [1633, 1606, 1623, 1617, 1622, 1633], "PBEsol": [1514, 1491, 1509, 1501, 1505, 1517], "RPBE": [1409, 1384, 1402, 1396, 1399, 1410]}, "standard_deviation_of_single_slips_r2SCAN_mJ_per_m2": 10.5, "at_the_fault_r2SCAN": {"on_the_coarser_mesh_mJ_per_m2": 1602, "expansion_along_the_normal_ang": 0.17, "bonds_across_a_plane": {"Re–Re": {"count": 0.7, "mean_ang": 2.824}, "Re–W": {"count": 6.7, "mean_ang": 2.784}, "W–W": {"count": 16.7, "mean_ang": 2.783}}}, "before_the_slip_r2SCAN": {"a_ang": 3.156, "a_over_the_host's": 0.9959, "bonds_in_the_cell": {"Re–Re": {"count": 8.0, "mean_ang": 2.762}, "Re–W": {"count": 80.0, "mean_ang": 2.729}, "W–W": {"count": 200.0, "mean_ang": 2.734}}, "mean_bader_charges_e": {"Re": -0.59, "W": 0.12}, "cell_ang": [[7.288, -5.154, 0.0], [1.822, 10.307, 0.0], [0.0, 0.0, 13.39]], "atoms_ang": ["Re 0.921 1.287 1.113", "W 7.293 -1.280 1.120", "W 3.644 1.287 1.116", "W 2.731 3.856 1.111", "W 6.379 1.293 1.115", "W 5.477 3.864 1.101", "Re 1.817 6.450 1.106", "W 8.201 3.876 1.104", "W 4.553 6.436 1.117", "W 1.807 -1.283 1.128", "W 5.482 -3.863 1.131", "W 4.552 -1.289 1.119", "Re -0.027 -0.001 3.365", "W 6.385 -2.578 3.338", "Re 2.739 0.004 3.338", "W 1.809 2.559 3.349", "W 5.466 0.003 3.355", "W 4.552 2.576 3.352", "W 0.918 5.158 3.349", "W 7.295 2.582 3.340", "W 3.635 5.149 3.336", "W 2.732 7.748 3.346", "W 6.385 5.147 3.351", "W 3.643 -2.583 3.352", "W 0.904 1.274 5.566", "W 7.292 -1.298 5.584", "W 3.640 1.299 5.584", "W 2.724 3.859 5.590", "W 6.383 1.291 5.582", "W 5.473 3.875 5.582", "W 1.822 6.442 5.577", "Re 8.200 3.838 5.595", "W 4.549 6.441 5.576", "W 1.816 -1.280 5.575", "Re 5.475 -3.860 5.574", "W 4.557 -1.286 5.571", "W -0.007 0.007 7.803", "W 6.390 -2.566 7.804", "W 2.725 -0.003 7.805", "Re 1.817 2.561 7.813", "W 5.464 -0.005 7.809", "W 4.559 2.581 7.812", "Re 0.904 5.167 7.793", "W 7.295 2.575 7.828", "W 3.630 5.148 7.825", "W 2.724 7.725 7.816", "W 6.385 5.156 7.804", "W 3.646 -2.592 7.803", "W 0.908 1.288 10.045", "W 7.297 -1.287 10.032", "W 3.643 1.294 10.039", "W 2.726 3.872 10.032", "W 6.386 1.286 10.035", "W 5.480 3.872 10.060", "Re 1.819 6.449 10.070", "W 8.192 3.874 10.047", "W 4.564 6.437 10.044", "W 1.818 -1.292 10.039", "Re 5.480 -3.853 10.024", "W 4.559 -1.289 10.042", "W -0.020 -0.014 12.271", "W 6.379 -2.588 12.281", "W 2.733 0.010 12.280", "W 1.815 2.570 12.271", "W 5.473 0.002 12.269", "W 4.566 2.589 12.266", "W 0.907 5.146 12.273", "Re 7.309 2.555 12.277", "W 3.631 5.158 12.275", "W 2.740 7.737 12.273", "Re 6.370 5.169 12.284", "W 3.650 -2.583 12.277"]}, "run_times": ["r²SCAN relaxation of the perfect crystal, in the DFT code (1 atoms): 11 s on 8 vCPUs (AMD EPYC).", "r²SCAN relaxation and single point of the perfect alloy, in the DFT code, 3 runs (72 atoms): 817 to 943 s each on 16 vCPUs (AMD EPYC).", "r²SCAN relaxation and single point of the alloy, slipped on one plane, in the DFT code, 18 runs (72 atoms): 586 to 4,111 s each on 16 vCPUs (AMD EPYC, Intel Xeon).", "PBEsol search for the perfect crystal's volume, in the DFT code (1 atoms): 5 s on 8 vCPUs (AMD EPYC).", "PBEsol single points on r²SCAN's structures, in the DFT code, 7 runs (72 atoms): 214 to 757 s each on 16 vCPUs (AMD EPYC, Intel Xeon).", "RPBE search for the perfect crystal's volume, in the DFT code (1 atoms): 5 s on 8 vCPUs (AMD EPYC).", "RPBE single points on r²SCAN's structures, in the DFT code, 7 runs (72 atoms): 157 to 656 s each on 16 vCPUs (AMD EPYC, AMD EPYC 9R45, Intel Xeon)."]}